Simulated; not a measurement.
{"material": "F-43m ScAuSn(110) on Cc Cu₂SnS₃(010)", "family": "junctions of semiconductors and insulators", "design": {"substrate": "Cu2SnS3", "film": "ScAuSn", "fit": 1}, "method": "One abrupt interface between two stoichiometric slabs in vacuum, at 0 K, with the film strained to the substrate. Indices are on the axes of each space group's standard setting. Each crystal was relaxed beforehand in r²SCAN+rVV10 in VASP. The learned potential PET-MAD ranked its faces and endings, and with D3 chose the arrangement, and but for magnetic metals and some other magnets set the film's thinning and inner displacements and each slab's far face, which DFT holds as they are. r²SCAN+rVV10 in our DFT code (PAW, 480 eV, dipole correction) relaxed up to 6 Å on each side of the interface, and the same atoms of each slab alone, for up to three pairs of endings. The values are those of the pair with the highest work of separation less the cost of its two cuts, which is the potential's less what the bare slabs gain in DFT. Band edges are those of the unstrained bulk crystals in HSE06, plus any spin–orbit shift from r²SCAN in VASP, lined up by the atoms' potentials in each slab's middle, and followed to the interface along any field there.", "check_against_measurements": {"summary": "The valence offsets were compared with published measurements on 103 pairs, whatever face was measured, and the conduction offsets on 40, many of them derived from measured gaps. They were 0.91 and 0.93 eV off (root mean square). Half of the valence offsets were within 0.38 eV, but 19 missed by over 1 eV, and the worst by 3.9 eV. Sorted afterwards, those with a face that is said to be made neutral by a partly filled plane, or with a warning of a field, did no better than predicting no change, and those with a gap of over 6 eV were about 1.2 eV off. The work and the dipole are unchecked. About a fifth of the library was added after this comparison: most of its magnets, ordered alloys and semimetals, every crystal of over 24 atoms, and those with Pr, Nd or a noble gas.", "properties": {"valence offset": {"bar": "missed, with a mean error in a change of 0.92 eV, against a bar of 0.35 and 1.76 for predicting no change", "least_change_taken_as_resolved": "0.95 eV"}, "conduction offset": {"bar": "missed, with a mean error in a change of 0.70 eV, against a bar of 0.35 and 1.42 for predicting no change", "least_change_taken_as_resolved": "0.95 eV"}}}, "known_limit": "Our DFT code often warns that a k-mesh, which is shifted off Γ, lacks the crystal's symmetry. For 107 bulk crystals with that warning, the HSE06 gaps were within 0.1 eV of VASP's. Its effect on the slabs is untested.", "warnings": ["Nothing tests how far the two crystals would react in time, or whether this interface could be grown. Other faces, endings or oxygen contents can give very different values."], "caution": "Some of these results are doubtful; see the notes after them.", "substrate": {"formula": "Cu2SnS3", "space_group": "Cc", "lattice_lengths_A": [6.613, 11.466, 6.634], "face": "(010)", "cells_in_the_ending": 1, "outer_planes_before_relaxing": "CuSnS₂, Cu₂S₂ at 1.9 Å", "on_the_relaxed_bare_face": "each element's outermost atom lies at a depth of 0.0 Å for S, 0.7 Å for Cu and 0.8 Å for Sn", "hse06_gap_eV": 0.6, "r2scan_rvv10_gap_without_spin_orbit_coupling_eV": 0.04, "spin_orbit_coupling_included": true, "bare_ionisation_energy_eV": 5.6, "bare_electron_affinity_eV": 5.0}, "film": {"formula": "ScAuSn", "space_group": "F-43m", "lattice_lengths_A": [6.45, 6.45, 6.45], "face": "(110)", "cells_in_the_ending": 1, "outer_planes_before_relaxing": "ScAuSn, ScAuSn at 2.3 Å", "on_the_relaxed_bare_face": "each element's outermost atom lies at a depth of 0.0 Å for Sn, 0.4 Å for Sc and 0.4 Å for Au", "note": "The lattice lengths are the unstrained crystal's, and the bare levels the strained film's.", "hse06_gap_eV": 0.16, "r2scan_rvv10_gap_without_spin_orbit_coupling_eV": 0.22, "spin_orbit_coupling_included": true, "bare_ionisation_energy_eV": 4.14, "bare_electron_affinity_eV": 3.98}, "fit": "3 cells of ScAuSn(110) on 2 of Cu₂SnS₃(010), with [1-1-2] along [101], in 82.7 Å² and 186 atoms; the film is strained by −3.0% and −3.4% in the plane and +2.6% along its normal", "values": {"valence_offset_eV": 0.89, "conduction_offset_eV": 0.44, "work_of_separation_J_per_m2": 1.57, "shortest_distance_across_A": 2.48, "interface_dipole_eV": -0.58, "alignment": "a broken gap (type III), with the lower conduction edge in Cu₂SnS₃ and the higher valence edge in ScAuSn"}, "standard_errors": {"work_of_separation_J_per_m2": 0.01, "valence_offset_eV": 0.21, "conduction_offset_eV": 0.21, "interface_dipole_eV": 0.25, "shortest_distance_across_A": 0.03}, "definitions": {"valence_offset_eV": "The film's valence edge less the substrate's.", "conduction_offset_eV": "The film's conduction edge less the substrate's.", "work_of_separation_J_per_m2": "The energy to part the interface into two relaxed slabs, with the film still strained.", "shortest_distance_across_A": "The shortest distance between an atom of the substrate and one of the film.", "interface_dipole_eV": "How far joining raises the film's levels against the substrate's, from where a common vacuum level puts them.", "standard_errors": "Rough allowances for tied endings, a field in a slab, charge in r²SCAN's bands or a semimetal's gap on the k-mesh. They aren't statistical, and leave out the method's own error."}, "search": ["the learned potential PET-MAD, with D3's dispersion, relaxed 32 placings of 2 pairs of endings, and has a work of separation of 1.59 J/m² for this one", "Cu₂SnS₃ ends, before relaxing and in one cell of its face, in CuSnS₂, Cu₂S₂ at 1.9 Å", "ScAuSn ends, before relaxing and in one cell of its face, in ScAuSn, ScAuSn at 2.3 Å"], "other_endings": ["in the same DFT with Cu₂SnS₃ ending in CuS, CuSnS₂ at 2.0 Å (the cut goes through a plane of Cu₂S₂, and leaves it partly filled, with CuS), which ranks 0.04 J/m² behind: valence offset +0.78 eV, conduction offset +0.34 eV, dipole −0.88 eV and work of separation 1.55 J/m², with a bare ionisation energy of 5.80 eV for Cu₂SnS₃ and Sc–S nearest across (its joined cell's furthest atom, of S, moved 2.98 Å; less sure, for states deep in a bare slab's gap, a rearranged joined cell and the start of a reaction or of mixing)", "another pair of endings ties with the first, in this ranking or in the potential's alone, so its values could have come first"], "bonding": "shortest distance across 2.48 Å (Sc–S, the film's atom first); contacts within 1.17 times their covalent radii and 0.7 Å of both atoms' shortest: Sc–S 3.6 per nm² at 2.48–2.56 Å, Sn–S 1.2 per nm² at 2.53 Å, Sn–Cu 2.4 per nm² at 2.64–2.65 Å, Au–S 1.2 per nm² at 2.67 Å, Au–Sn 2.4 per nm² at 2.73–2.75 Å, Sc–Cu 2.4 per nm² at 2.87–3.08 Å, Sc–Sn 2.4 per nm² at 3.05–3.22 Å", "structure": {"cell_A": [[-4.388, 6.25, 0.0], [-8.837, -6.25, 0.0], [0.0, 0.0, 60.48]], "symbols": "Cu S S Sn S Cu Cu S Sn S S Cu Cu S S Sn S Cu Cu S Sn S S Cu Cu S S Sn S Cu Cu S Sn S S Cu Cu S S Sn S Cu Cu S Sn S S Cu Cu S S Sn S Cu Cu S Sn S S Cu Cu S S Sn S Cu Cu S Sn S S Cu Cu S S Sn S Cu Cu S Sn S S Cu Cu S S Sn S Cu Cu S Sn S S Cu Sc Au Sn Sc Au Sn Sc Au Sn Sc Au Sn Sc Au Sn Sc Au Sn Sc Au Sn Sc Au Sn Sc Au Sn Sc Au Sn Sc Au Sn Sc Au Sn Sc Au Sn Sc Au Sn Sc Au Sn Sc Au Sn Sc Au Sn Sc Au Sn Sc Au Sn Sc Au Sn Sc Au Sn Sc Au Sn Sc Au Sn Sc Au Sn Sc Au Sn Sc Au Sn Sc Au Sn Sc Au Sn Sc Au Sn Sc Au Sn", "substrate_atoms": 96, "positions_from_the_learned_potential_A": [[-8.49, -5.97, 8.59], [-8.68, -3.86, 7.91], [-10.97, -0.59, 7.85], [-10.73, -2.85, 8.53], [-7.78, -0.8, 9.83], [-5.5, 3.14, 9.86], [-3.36, -0.04, 9.85], [-3.37, 2.29, 10.05], [-13.15, -0.06, 11.74], [-8.86, -3.8, 11.78], [-10.86, -0.77, 11.84], [-11.06, -3.06, 11.83], [-3.33, 0.07, 13.74], [-3.13, 2.35, 13.78], [-7.75, -0.66, 13.84], [-5.42, 3.09, 13.87], [-11.05, -0.79, 15.54], [-10.98, -3.07, 15.66], [-6.56, 0.06, 15.68], [-8.86, -3.91, 15.8], [-9.84, -0.04, 17.47], [-3.33, 2.46, 17.5], [-7.55, -0.77, 17.56], [-7.75, -3.05, 17.6], [-8.86, -6.18, 19.47], [-8.66, -3.9, 19.51], [-11.05, -0.66, 19.57], [-10.95, -3.16, 19.61], [-7.75, -0.79, 21.27], [-5.45, 3.18, 21.39], [-3.25, 0.06, 21.42], [-3.33, 2.34, 21.53], [-13.14, -0.04, 23.2], [-8.86, -3.79, 23.24], [-10.85, -0.77, 23.3], [-11.05, -3.05, 23.33], [-3.42, 0.05, 25.24], [-3.21, 2.3, 25.14], [-7.72, -0.63, 25.33], [-5.5, 3.07, 25.42], [-11.04, -0.86, 26.76], [-10.86, -3.09, 26.85], [-6.6, 0.05, 27.32], [-8.76, -3.84, 27.32], [-10.4, 0.6, 28.61], [-3.11, 2.5, 28.67], [-8.0, -0.55, 29.12], [-7.94, -2.85, 29.26], [-6.26, 0.28, 8.59], [-6.45, 2.39, 7.91], [-4.36, -0.59, 7.85], [-4.12, -2.85, 8.53], [-1.16, -0.8, 9.83], [-7.73, -3.11, 9.86], [-9.97, -0.04, 9.85], [-9.98, 2.29, 10.05], [-6.54, -0.06, 11.74], [-6.63, 2.45, 11.78], [-4.25, -0.77, 11.84], [-4.45, -3.06, 11.83], [-9.94, 0.07, 13.74], [-9.74, 2.35, 13.78], [-1.13, -0.66, 13.84], [-7.64, -3.16, 13.87], [-4.44, -0.79, 15.54], [-4.37, -3.07, 15.66], [-8.78, -6.19, 15.68], [-6.64, 2.34, 15.8], [-3.22, -0.04, 17.47], [-5.55, -3.79, 17.5], [-5.32, 5.48, 17.56], [-5.52, 3.2, 17.6], [-6.64, 0.07, 19.47], [-6.44, 2.35, 19.51], [-4.44, -0.66, 19.57], [-8.72, 3.09, 19.61], [-1.14, -0.79, 21.27], [-7.67, -3.07, 21.39], [-9.87, 0.06, 21.42], [-5.55, -3.91, 21.53], [-6.53, -0.04, 23.2], [-6.63, 2.46, 23.24], [-4.24, -0.77, 23.3], [-4.44, -3.05, 23.33], [-9.86, 0.16, 25.11], [-9.69, 2.41, 25.33], [-1.22, -0.65, 25.23], [-7.6, -3.13, 25.32], [-4.51, -0.8, 27.02], [-4.58, -3.17, 27.45], [-8.66, -6.09, 26.89], [-6.76, 2.32, 27.38], [-3.23, 0.05, 28.92], [-5.47, -2.69, 29.55], [-5.3, 5.43, 28.62], [-5.21, 3.2, 28.82], [-2.77, 2.18, 52.26], [-9.4, -2.41, 52.32], [-2.79, -0.79, 52.63], [-4.96, 5.23, 50.03], [-2.77, 0.54, 50.02], [-9.41, -4.09, 50.02], [-2.77, 2.11, 47.68], [-9.4, -2.55, 47.68], [-2.78, -0.95, 47.68], [-4.98, -1.02, 45.34], [-2.77, 0.57, 45.34], [-9.4, -4.07, 45.34], [-2.77, 2.11, 43.0], [-4.97, 3.7, 43.0], [-2.78, -0.95, 43.0], [-4.96, 5.23, 40.66], [-2.77, 0.57, 40.65], [-4.98, 2.18, 40.66], [-2.77, 2.11, 38.31], [-9.4, -2.55, 38.31], [-2.78, -0.95, 38.32], [-4.96, 5.23, 35.97], [-2.77, 0.57, 35.97], [-9.4, -4.07, 35.97], [-2.74, 2.13, 33.67], [-9.39, -2.57, 33.62], [-2.77, -1.01, 33.7], [-4.98, 5.22, 31.05], [-2.82, 0.56, 31.52], [-9.37, -4.11, 31.15], [-7.18, 2.18, 52.26], [-4.98, 3.84, 52.32], [-7.2, -0.79, 52.63], [-4.98, -1.02, 50.03], [-7.18, 0.54, 50.02], [-4.98, 2.16, 50.02], [-7.17, 2.11, 47.68], [-4.97, 3.7, 47.68], [-7.19, -0.95, 47.68], [-9.39, -1.02, 45.34], [-7.18, 0.57, 45.34], [-4.98, 2.18, 45.34], [-7.17, 2.11, 43.0], [-4.99, -2.55, 43.0], [-7.19, -0.95, 43.0], [-4.98, -1.02, 40.66], [-7.18, 0.57, 40.65], [-9.38, 2.18, 40.66], [-7.17, 2.11, 38.31], [-4.97, 3.7, 38.31], [-7.19, -0.95, 38.32], [-4.98, -1.02, 35.97], [-7.18, 0.57, 35.97], [-4.98, 2.18, 35.97], [-7.15, 2.11, 33.66], [-4.95, 3.71, 33.62], [-7.22, -0.96, 33.63], [-5.04, -1.03, 31.32], [-7.17, 0.65, 31.33], [-5.0, 2.23, 31.25], [-7.2, -4.07, 52.26], [-5.0, -2.41, 52.32], [-11.61, -0.79, 52.63], [-9.39, -1.02, 50.03], [-11.59, 0.54, 50.02], [-9.39, 2.16, 50.02], [-7.2, -4.14, 47.68], [-4.99, -2.55, 47.68], [-11.6, -0.95, 47.68], [-4.96, 5.23, 45.34], [-11.59, 0.57, 45.34], [-9.38, 2.18, 45.34], [-7.2, -4.14, 43.0], [-9.4, -2.55, 43.0], [-11.6, -0.95, 43.0], [-9.39, -1.02, 40.66], [-11.59, 0.57, 40.65], [-9.4, -4.07, 40.66], [-7.2, -4.14, 38.31], [-4.99, -2.55, 38.31], [-11.6, -0.95, 38.32], [-9.39, -1.02, 35.97], [-11.59, 0.57, 35.97], [-9.38, 2.18, 35.97], [-7.24, -4.19, 33.63], [-5.02, -2.53, 33.69], [-11.59, -0.97, 33.59], [-9.3, -1.16, 31.19], [-11.55, 0.46, 31.22], [-9.42, 2.08, 31.52]], "relaxed_positions_A": [[-8.49, -5.97, 8.59], [-8.68, -3.86, 7.91], [-10.97, -0.59, 7.85], [-10.73, -2.85, 8.53], [-7.78, -0.8, 9.83], [-5.5, 3.14, 9.86], [-3.36, -0.04, 9.85], [-3.37, 2.29, 10.05], [-13.15, -0.06, 11.74], [-8.86, -3.8, 11.78], [-10.86, -0.77, 11.84], [-11.06, -3.06, 11.83], [-3.33, 0.07, 13.74], [-3.13, 2.35, 13.78], [-7.75, -0.66, 13.84], [-5.42, 3.09, 13.87], [-11.05, -0.79, 15.54], [-10.98, -3.07, 15.66], [-6.56, 0.06, 15.68], [-8.86, -3.91, 15.8], [-9.84, -0.04, 17.47], [-3.33, 2.46, 17.5], [-7.55, -0.77, 17.56], [-7.75, -3.05, 17.6], [-8.86, -6.18, 19.47], [-8.66, -3.9, 19.51], [-11.05, -0.66, 19.57], [-10.95, -3.16, 19.61], [-7.75, -0.79, 21.27], [-5.45, 3.18, 21.39], [-3.25, 0.06, 21.42], [-3.33, 2.34, 21.53], [-13.14, -0.04, 23.2], [-8.86, -3.79, 23.24], [-10.85, -0.77, 23.3], [-11.05, -3.05, 23.33], [-3.4, 0.08, 25.24], [-3.2, 2.33, 25.16], [-7.74, -0.65, 25.32], [-5.5, 3.08, 25.42], [-11.06, -0.82, 26.79], [-10.91, -3.07, 26.92], [-6.64, 0.07, 27.27], [-8.81, -3.85, 27.35], [-10.49, 0.44, 28.78], [-3.22, 2.47, 28.73], [-8.02, -0.5, 29.1], [-8.04, -2.82, 29.26], [-6.26, 0.28, 8.59], [-6.45, 2.39, 7.91], [-4.36, -0.59, 7.85], [-4.12, -2.85, 8.53], [-1.16, -0.8, 9.83], [-7.73, -3.11, 9.86], [-9.97, -0.04, 9.85], [-9.98, 2.29, 10.05], [-6.54, -0.06, 11.74], [-6.63, 2.45, 11.78], [-4.25, -0.77, 11.84], [-4.45, -3.06, 11.83], [-9.94, 0.07, 13.74], [-9.74, 2.35, 13.78], [-1.13, -0.66, 13.84], [-7.64, -3.16, 13.87], [-4.44, -0.79, 15.54], [-4.37, -3.07, 15.66], [-8.78, -6.19, 15.68], [-6.64, 2.34, 15.8], [-3.22, -0.04, 17.47], [-5.55, -3.79, 17.5], [-5.32, 5.48, 17.56], [-5.52, 3.2, 17.6], [-6.64, 0.07, 19.47], [-6.44, 2.35, 19.51], [-4.44, -0.66, 19.57], [-8.72, 3.09, 19.61], [-1.14, -0.79, 21.27], [-7.67, -3.07, 21.39], [-9.87, 0.06, 21.42], [-5.55, -3.91, 21.53], [-6.53, -0.04, 23.2], [-6.63, 2.46, 23.24], [-4.24, -0.77, 23.3], [-4.44, -3.05, 23.33], [-9.86, 0.14, 25.12], [-9.71, 2.39, 25.33], [-1.22, -0.65, 25.23], [-7.62, -3.15, 25.35], [-4.54, -0.78, 26.98], [-4.64, -3.06, 27.43], [-8.72, -6.1, 26.92], [-6.8, 2.34, 27.34], [-3.31, 0.01, 28.96], [-5.51, -2.72, 29.53], [-5.35, 5.44, 28.69], [-5.31, 3.2, 28.86], [-2.7, 2.2, 52.29], [-9.33, -2.39, 52.35], [-2.72, -0.77, 52.66], [-4.88, 5.25, 50.06], [-2.7, 0.56, 50.05], [-9.33, -4.07, 50.05], [-2.69, 2.12, 47.71], [-9.32, -2.53, 47.71], [-2.7, -0.93, 47.71], [-4.9, -1.0, 45.37], [-2.7, 0.59, 45.37], [-9.33, -4.06, 45.37], [-2.69, 2.12, 43.03], [-4.89, 3.72, 43.03], [-2.7, -0.93, 43.03], [-4.88, 5.25, 40.69], [-2.7, 0.59, 40.69], [-4.9, 2.19, 40.69], [-2.69, 2.12, 38.35], [-9.32, -2.53, 38.35], [-2.7, -0.93, 38.35], [-4.88, 5.25, 36.01], [-2.7, 0.59, 36.01], [-9.33, -4.06, 36.01], [-2.66, 2.14, 33.7], [-9.3, -2.54, 33.67], [-2.7, -1.0, 33.74], [-4.91, 5.26, 31.13], [-2.72, 0.58, 31.59], [-9.28, -4.08, 31.22], [-7.1, 2.2, 52.29], [-4.9, 3.86, 52.35], [-7.12, -0.77, 52.66], [-4.9, -1.0, 50.06], [-7.11, 0.56, 50.05], [-4.9, 2.18, 50.05], [-7.1, 2.12, 47.71], [-4.89, 3.72, 47.71], [-7.11, -0.93, 47.71], [-9.31, -1.0, 45.37], [-7.1, 0.59, 45.37], [-4.9, 2.19, 45.37], [-7.1, 2.12, 43.03], [-4.91, -2.53, 43.03], [-7.11, -0.93, 43.03], [-4.9, -1.0, 40.69], [-7.1, 0.59, 40.69], [-9.31, 2.19, 40.69], [-7.1, 2.12, 38.35], [-4.89, 3.72, 38.35], [-7.11, -0.93, 38.35], [-4.9, -1.0, 36.01], [-7.1, 0.59, 36.01], [-4.9, 2.19, 36.01], [-7.09, 2.13, 33.65], [-4.87, 3.72, 33.66], [-7.12, -0.93, 33.67], [-4.93, -1.04, 31.33], [-7.09, 0.66, 31.32], [-4.88, 2.21, 31.28], [-7.12, -4.05, 52.29], [-4.92, -2.39, 52.35], [-11.53, -0.77, 52.66], [-9.31, -1.0, 50.06], [-11.51, 0.56, 50.05], [-9.31, 2.18, 50.05], [-7.12, -4.13, 47.71], [-4.91, -2.53, 47.71], [-11.52, -0.93, 47.71], [-4.88, 5.25, 45.37], [-11.51, 0.59, 45.37], [-9.31, 2.19, 45.37], [-7.12, -4.13, 43.03], [-9.32, -2.53, 43.03], [-11.52, -0.93, 43.03], [-9.31, -1.0, 40.69], [-11.51, 0.59, 40.69], [-9.33, -4.06, 40.69], [-7.12, -4.13, 38.35], [-4.91, -2.53, 38.35], [-11.52, -0.93, 38.35], [-9.31, -1.0, 36.01], [-11.51, 0.59, 36.01], [-9.31, 2.19, 36.01], [-7.16, -4.17, 33.67], [-4.94, -2.52, 33.71], [-11.51, -0.97, 33.66], [-9.22, -1.15, 31.27], [-11.49, 0.46, 31.32], [-9.34, 2.09, 31.55]], "largest_force_eV_per_A": 0.06}, "notes_on_the_results": {"warnings": ["r²SCAN all but closes Cu₂SnS₃'s gap, so its edges are less sure.", "In the slab of ScAuSn, the elements' potentials have shifted from the bulk's by amounts that differ by 0.30 eV, and their mean places its edges.", "Alone, the slab of ScAuSn has states deep in its gap, as a face that isn't fully reconstructed does. Its bare levels, the dipole and the work may therefore be far from a real surface's, and so may the line-up where the crystals hardly bond.", "In r²SCAN's narrower gaps the two crystals' bands overlap, so charge that passes between them may make the offsets too small.", "The joined cell has rearranged, moving an atom of S in Cu₂SnS₃ by 1.2 Å, and another search could end elsewhere."]}, "run_times": ["structure search with the learned potential PET-MAD and D3 (186 atoms): 387 s on 16 vCPUs (AMD EPYC).", "r²SCAN+rVV10 potentials and edges of a bulk crystal in our DFT code, 2 runs (3 to 12 atoms): 4 to 27 s each on 16 vCPUs (AMD EPYC, Intel Xeon).", "HSE06 band edges of a bulk crystal in our DFT code, 2 runs (3 to 12 atoms): 10 to 27 s each on 16 vCPUs (AMD EPYC).", "r²SCAN+rVV10 relaxation of a slab in our DFT code, 5 runs (90 to 186 atoms): 81 to 908 s each on 16 vCPUs (AMD EPYC, Intel Xeon).", "r²SCAN+rVV10 single point of a slab in our DFT code, 5 runs (90 to 186 atoms): 48 to 437 s each on 16 vCPUs (AMD EPYC, Intel Xeon)."]}